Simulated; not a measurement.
{"material": "P6₃/mmc Ti₂AlN(0001) on P3₁21 GaAsO₄(01-12)", "family": "metals on semiconductors and insulators", "design": {"substrate": "GaAsO4", "film": "Ti2AlN", "fit": 1}, "method": "One abrupt interface between two stoichiometric slabs in vacuum, at 0 K, with the film strained to the substrate. Indices are on the axes of each space group's standard setting. Each crystal was relaxed beforehand in r²SCAN+rVV10 in VASP. The learned potential PET-MAD ranked its faces and endings, and with D3 chose the arrangement, and but for magnetic metals and some other magnets set the film's thinning and inner displacements and each slab's far face, which DFT holds as they are. r²SCAN+rVV10 in our DFT code (PAW, 480 eV, dipole correction) relaxed up to 6 Å on each side of the interface, and the same atoms of each slab alone, for up to three pairs of endings. The values are those of the pair with the highest work of separation less the cost of its two cuts, which is the potential's less what the bare slabs gain in DFT. That pair's bare substrate is then looked up in a table, made once beforehand, of the slabs that this library's calculations relaxed for the same cut of that face. The lowest in the same cell and on the same k-mesh is taken, unless one on another mesh, or in a smaller cell that tiles this one, is clearly lower. Any with more paired anions is passed over. The table's slab is run as it stands, in this cell and on this k-mesh, and here it's 0.13 J/m² lower than the search's own. So the work of separation, the substrate's bare levels and the dipole are that slab's. The bare film is the search's own, and may not be its lowest. The field that carries the joined cell's band edges to the interface is still fitted with the search's own slab. Band edges are those of the unstrained bulk crystals in HSE06, plus any spin–orbit shift, lined up by the atoms' potentials in each slab's middle, and followed to the interface along any field there. The spin–orbit shifts of GaAsO₄ are from r²SCAN in VASP.", "check_against_measurements": {"summary": "The barriers were compared with published measurements on 249 pairs, whatever face was measured and with a pair's two barriers related by its measured gap, and were 0.45 eV off for electrons and 0.53 for holes (root mean square), with the largest misses on wide gaps. Their differences between two substrates under one metal beat predicting none, though for electrons only narrowly without the gaps of over 5 eV, but those between two metals on one substrate didn't: they were 0.44 eV off against 0.38, though 70% of those measured at 0.2 eV or more had the right sign. The works were compared with those of 62 pairs, mostly from liquid drops on ceramics or glass and then raised by 28% (the median by which the solid metals' calculated surface energies exceed their liquids' measured surface tensions), and were 0.76 J/m² too high on average, most of all on nitrides, SiC and diamond, and their differences were worse than predicting none (1.04 against 0.54 J/m²). The dipole is unchecked. Where two metals' barriers were calculated to differ by 0.65 eV or more, the measured difference was typically a third of that, so a ranking of metals is the calculation's, and may not hold in real contacts. The 25 electron barriers that were calculated at 0.6 eV or less, with 1.5 eV or more for holes, were 0.5 eV too low on average. About a fifth of the library was added after this comparison: most of its magnets, ordered alloys and semimetals, every crystal of over 24 atoms, and those with Pr, Nd or a noble gas. Eleven electron barriers with those metals, seven of them Cr's, were then 0.77 eV off, or 0.43 without Cr on BN, which was 2.2 eV too low. Three more were stopped unfinished.", "properties": {"electron barrier": {"bar": "missed, with an error in a change of substrate of 0.63 eV, against a bar of 0.40 and 1.31 for predicting no change", "least_change_taken_as_resolved": "0.65 eV"}, "hole barrier": {"bar": "missed, with an error in a change of substrate of 0.80 eV, against a bar of 0.40 and 1.71 for predicting no change", "least_change_taken_as_resolved": "0.8 eV"}}, "failed": {"a barrier's change between two metals on one substrate": "an error of 0.44 eV, against a bar of 0.40 and 0.38 for predicting no change", "work of separation": "an error in a change of 1.04 J/m², against a bar of 0.45 and 0.54 for predicting no change"}}, "known_limit": "Against measurements of liquid metals on crystals with a gap, this method's works of separation did worse than predicting no change. They are those of ideal, clean faces, and can be many times the measured ones, above all on diamond, SiC and nitrides.", "warnings": ["Nothing tests how far the two crystals would react in time, or whether this interface could be grown. Other faces, endings or oxygen contents can give very different values."], "caution": "Some of these results are doubtful; see the notes after them.", "substrate": {"formula": "GaAsO4", "space_group": "P3_121", "lattice_lengths_A": [4.926, 4.926, 11.423], "face": "(01-12)", "cells_in_the_ending": 1, "outer_planes_before_relaxing": "O, O at 0.7 Å, GaAsO₂ at 1.5 Å, GaAsO₄ at 2.0 Å", "on_the_relaxed_bare_face": "each element's outermost atom lies at a depth of 0.0 Å for O, 1.1 Å for As and 1.3 Å for Ga", "hse06_gap_eV": 5.31, "r2scan_rvv10_gap_without_spin_orbit_coupling_eV": 4.0, "spin_orbit_coupling_included": true, "bare_ionisation_energy_eV": 9.49, "bare_electron_affinity_eV": 4.18}, "film": {"formula": "Ti2AlN", "space_group": "P6_3/mmc", "lattice_lengths_A": [2.975, 2.975, 13.605], "face": "(0001)", "cells_in_the_ending": 1, "outer_planes_before_relaxing": "Ti, N at 1.2 Å, Ti at 2.3 Å", "on_the_relaxed_bare_face": "each element's outermost atom lies at a depth of 0.0 Å for Ti, 1.2 Å for N and 4.7 Å for Al", "note": "The lattice lengths are the unstrained crystal's, and the bare levels the strained film's.", "bare_work_function_eV": 4.97}, "fit": "10 cells of Ti₂AlN(0001) on 1 of GaAsO₄(01-12), with [1-100] along [2-1-10], in 70.2 Å² and 188 atoms; the film is strained by −4.2% and −4.4% in the plane and +2.5% along its normal", "values": {"electron_barrier_eV": 0.77, "hole_barrier_eV": 4.54, "work_of_separation_J_per_m2": 5.31, "shortest_distance_across_A": 1.97, "interface_dipole_eV": 0.01}, "standard_errors": {}, "definitions": {"electron_barrier_eV": "The substrate's conduction edge less the Fermi level.", "hole_barrier_eV": "The Fermi level less the substrate's valence edge.", "work_of_separation_J_per_m2": "The energy to part the interface into two relaxed slabs, with the film still strained.", "shortest_distance_across_A": "The shortest distance between an atom of the substrate and one of the film.", "interface_dipole_eV": "How far joining raises the film's levels against the substrate's, from where a common vacuum level puts them."}, "search": ["the learned potential PET-MAD, with D3's dispersion, relaxed 32 placings of 2 pairs of endings, and has a work of separation of 5.98 J/m² for this one, against its own bare slabs", "GaAsO₄ ends, before relaxing and in one cell of its face, in O, O at 0.7 Å, GaAsO₂ at 1.5 Å, GaAsO₄ at 2.0 Å", "Ti₂AlN ends, before relaxing and in one cell of its face, in Ti, N at 1.2 Å, Ti at 2.3 Å"], "other_endings": [], "bonding": "shortest distance across 1.97 Å (Ti–O, the film's atom first); contacts within 1.17 times their covalent radii and 0.7 Å of both atoms' shortest: Ti–O 29.9 per nm² at 1.97–2.21 Å", "structure": {"cell_A": [[4.926, 0.0, 0.0], [0.0, 14.257, 0.0], [0.0, 0.0, 46.08]], "symbols": "O O O O Ga As O O Ga As O O As Ga O O O O O O O O Ga As O O Ga As O O As Ga O O O O O O O O Ga As O O Ga As O O As Ga O O O O O O O O Ga As O O Ga As O O As Ga O O O O O O O O Ga As O O Ga As O O As Ga O O O O O O O O Ga As O O Ga As O O As Ga O O O O Al Ti N Ti Al Ti N Ti Al Ti N Ti Al Ti N Ti Al Ti N Ti Al Ti N Ti Al Ti N Ti Al Ti N Ti Al Ti N Ti Al Ti N Ti Al Ti N Ti Al Ti N Ti Al Ti N Ti Al Ti N Ti Al Ti N Ti Al Ti N Ti Al Ti N Ti Al Ti N Ti Al Ti N Ti Al Ti N Ti", "substrate_atoms": 108, "positions_from_the_learned_potential_A": [[4.35, 3.03, 7.12], [3.5, 9.54, 6.92], [4.26, 0.21, 7.66], [1.82, 7.43, 7.62], [1.28, 11.44, 8.94], [3.61, 4.11, 8.23], [4.35, 5.61, 8.26], [2.09, 12.9, 8.23], [4.75, 1.78, 8.47], [2.76, 8.75, 8.11], [1.97, 4.44, 8.1], [4.47, 11.76, 8.55], [3.69, 13.23, 8.64], [1.18, 6.07, 8.58], [1.65, 9.73, 9.05], [3.79, 2.99, 9.54], [3.76, 8.21, 9.42], [1.17, 1.3, 9.64], [3.82, 13.8, 10.23], [1.32, 6.55, 10.36], [1.69, 11.88, 10.96], [4.2, 4.92, 11.11], [3.58, 8.74, 11.13], [1.05, 1.7, 11.3], [1.8, 3.17, 11.6], [4.44, 10.4, 11.47], [2.76, 13.33, 11.63], [0.29, 6.14, 11.62], [4.41, 1.82, 11.89], [1.92, 9.17, 11.81], [1.09, 10.6, 11.99], [3.56, 3.47, 12.0], [4.23, 7.39, 12.19], [1.71, 0.42, 12.21], [1.29, 5.69, 12.9], [3.79, 12.87, 13.05], [1.33, 11.1, 13.59], [3.75, 4.02, 13.75], [4.17, 9.29, 14.44], [1.77, 2.32, 14.45], [1.1, 6.25, 14.64], [3.55, 13.37, 14.65], [4.29, 0.61, 14.91], [1.93, 7.86, 14.98], [0.26, 10.71, 15.03], [2.74, 3.58, 15.03], [1.93, 13.56, 15.08], [4.29, 6.55, 15.15], [3.55, 8.05, 15.41], [1.1, 0.92, 15.42], [1.77, 4.84, 15.61], [4.17, 12.13, 15.62], [3.75, 3.14, 16.31], [1.33, 10.32, 16.47], [3.79, 8.55, 17.01], [1.29, 1.47, 17.16], [1.71, 6.74, 17.85], [4.23, 14.02, 17.87], [3.56, 3.69, 18.06], [1.09, 10.81, 18.07], [1.83, 12.32, 18.32], [4.39, 5.3, 18.4], [2.73, 8.16, 18.45], [0.28, 1.03, 18.45], [4.39, 11.01, 18.5], [1.83, 3.99, 18.57], [1.09, 5.5, 18.82], [3.56, 12.62, 18.83], [4.23, 2.29, 19.03], [1.71, 9.57, 19.04], [1.29, 0.58, 19.73], [3.79, 7.76, 19.89], [1.33, 6.0, 20.43], [3.75, 13.17, 20.58], [4.17, 4.19, 21.27], [1.77, 11.47, 21.29], [0.97, 1.32, 21.35], [3.66, 8.19, 21.48], [4.37, 9.73, 21.74], [1.83, 2.92, 21.55], [0.4, 5.5, 21.9], [2.62, 12.85, 21.83], [2.03, 8.34, 21.85], [4.14, 1.5, 21.88], [3.4, 3.0, 22.14], [1.24, 9.94, 22.1], [1.55, 14.09, 22.25], [4.3, 6.96, 22.41], [3.22, 12.52, 23.39], [0.92, 5.18, 23.68], [3.35, 3.49, 23.78], [1.17, 9.75, 24.01], [0.92, 2.13, 24.1], [3.66, 8.76, 24.29], [2.57, 13.41, 24.98], [4.46, 5.38, 24.73], [4.88, 6.81, 26.29], [3.36, 0.84, 24.37], [2.47, 2.49, 25.11], [4.46, 10.28, 24.6], [2.38, 5.47, 26.38], [4.84, 12.57, 26.38], [0.21, 0.63, 24.55], [2.14, 8.62, 25.26], [2.4, 11.04, 26.37], [4.87, 4.15, 26.18], [4.85, 9.77, 26.35], [0.03, 1.08, 26.33], [3.21, 6.86, 39.16], [4.03, 8.29, 36.91], [4.86, 6.86, 35.7], [3.21, 6.87, 34.5], [4.03, 8.29, 32.25], [3.21, 6.87, 30.01], [4.86, 6.87, 28.84], [4.07, 8.26, 27.55], [3.21, 9.71, 39.16], [4.03, 11.14, 36.91], [4.86, 9.72, 35.7], [3.21, 9.72, 34.5], [4.03, 11.15, 32.25], [3.21, 9.71, 30.02], [4.84, 9.71, 28.86], [4.01, 11.17, 27.61], [0.75, 8.29, 39.16], [1.57, 9.71, 36.91], [2.39, 8.29, 35.7], [0.75, 8.29, 34.5], [1.57, 9.72, 32.25], [0.76, 8.29, 30.02], [2.4, 8.29, 28.8], [1.55, 9.74, 27.62], [3.21, 12.56, 39.16], [4.03, 13.99, 36.91], [4.86, 12.57, 35.7], [3.21, 12.57, 34.5], [4.03, 14.0, 32.25], [3.19, 12.59, 30.02], [4.86, 12.57, 28.88], [4.06, 13.95, 27.57], [0.75, 11.14, 39.16], [1.57, 12.57, 36.91], [2.39, 11.14, 35.7], [0.75, 11.14, 34.5], [1.57, 12.57, 32.25], [0.74, 11.15, 30.04], [2.39, 11.14, 28.88], [1.57, 12.51, 27.49], [3.21, 1.16, 39.16], [4.03, 2.59, 36.91], [4.86, 1.16, 35.7], [3.21, 1.16, 34.5], [4.03, 2.59, 32.25], [3.23, 1.17, 29.99], [4.86, 1.18, 28.82], [4.06, 2.61, 27.48], [0.75, 13.99, 39.16], [1.57, 1.16, 36.91], [2.39, 13.99, 35.7], [0.75, 13.99, 34.5], [1.57, 1.17, 32.25], [0.76, 14.0, 30.01], [2.39, 13.99, 28.79], [1.59, 1.17, 27.6], [3.21, 4.01, 39.16], [4.03, 5.44, 36.91], [4.86, 4.01, 35.7], [3.21, 4.01, 34.5], [4.03, 5.44, 32.25], [3.22, 4.0, 29.99], [4.86, 4.01, 28.79], [4.01, 5.46, 27.59], [0.75, 2.58, 39.16], [1.57, 4.01, 36.91], [2.39, 2.59, 35.7], [0.75, 2.59, 34.5], [1.57, 4.02, 32.25], [0.77, 2.6, 29.99], [2.41, 2.6, 28.76], [1.59, 4.07, 27.48], [0.75, 5.43, 39.16], [1.57, 6.86, 36.91], [2.39, 5.44, 35.7], [0.75, 5.44, 34.5], [1.57, 6.87, 32.25], [0.74, 5.43, 30.01], [2.38, 5.44, 28.86], [1.57, 6.86, 27.5]], "relaxed_positions_A": [[4.35, 3.03, 7.12], [3.5, 9.54, 6.92], [4.26, 0.21, 7.66], [1.82, 7.43, 7.62], [1.28, 11.44, 8.94], [3.61, 4.11, 8.23], [4.35, 5.61, 8.26], [2.09, 12.9, 8.23], [4.75, 1.78, 8.47], [2.76, 8.75, 8.11], [1.97, 4.44, 8.1], [4.47, 11.76, 8.55], [3.69, 13.23, 8.64], [1.18, 6.07, 8.58], [1.65, 9.73, 9.05], [3.79, 2.99, 9.54], [3.76, 8.21, 9.42], [1.17, 1.3, 9.64], [3.82, 13.8, 10.23], [1.32, 6.55, 10.36], [1.69, 11.88, 10.96], [4.2, 4.92, 11.11], [3.58, 8.74, 11.13], [1.05, 1.7, 11.3], [1.8, 3.17, 11.6], [4.44, 10.4, 11.47], [2.76, 13.33, 11.63], [0.29, 6.14, 11.62], [4.41, 1.82, 11.89], [1.92, 9.17, 11.81], [1.09, 10.6, 11.99], [3.56, 3.47, 12.0], [4.23, 7.39, 12.19], [1.71, 0.42, 12.21], [1.29, 5.69, 12.9], [3.79, 12.87, 13.05], [1.33, 11.1, 13.59], [3.75, 4.02, 13.75], [4.17, 9.29, 14.44], [1.77, 2.32, 14.45], [1.1, 6.25, 14.64], [3.55, 13.37, 14.65], [4.29, 0.61, 14.91], [1.93, 7.86, 14.98], [0.26, 10.71, 15.03], [2.74, 3.58, 15.03], [1.93, 13.56, 15.08], [4.29, 6.55, 15.15], [3.55, 8.05, 15.41], [1.1, 0.92, 15.42], [1.77, 4.84, 15.61], [4.17, 12.13, 15.62], [3.75, 3.14, 16.31], [1.33, 10.32, 16.47], [3.79, 8.55, 17.01], [1.29, 1.47, 17.16], [1.71, 6.74, 17.85], [4.23, 14.02, 17.87], [3.56, 3.69, 18.06], [1.09, 10.81, 18.07], [1.83, 12.32, 18.32], [4.39, 5.3, 18.4], [2.73, 8.16, 18.45], [0.28, 1.03, 18.45], [4.39, 11.01, 18.5], [1.83, 3.99, 18.57], [1.09, 5.5, 18.82], [3.56, 12.62, 18.83], [4.23, 2.29, 19.03], [1.71, 9.57, 19.04], [1.29, 0.58, 19.73], [3.79, 7.76, 19.89], [1.33, 6.0, 20.43], [3.75, 13.17, 20.58], [4.17, 4.19, 21.27], [1.77, 11.47, 21.29], [0.97, 1.31, 21.39], [3.67, 8.23, 21.48], [4.4, 9.75, 21.65], [1.83, 2.92, 21.51], [0.39, 5.5, 21.93], [2.63, 12.83, 21.83], [2.04, 8.37, 21.84], [4.12, 1.49, 21.81], [3.4, 2.99, 22.13], [1.24, 9.96, 22.14], [1.55, 14.05, 22.23], [4.31, 6.99, 22.39], [3.26, 12.46, 23.36], [0.92, 5.23, 23.7], [3.36, 3.43, 23.76], [1.18, 9.81, 24.02], [0.97, 1.97, 24.04], [3.67, 8.88, 24.2], [2.65, 13.29, 25.04], [4.48, 5.41, 24.8], [4.88, 6.76, 26.28], [3.43, 0.74, 24.36], [2.5, 2.39, 25.09], [4.49, 10.36, 24.65], [2.42, 5.44, 26.43], [4.82, 12.56, 26.4], [0.25, 0.5, 24.58], [2.18, 8.63, 25.23], [2.44, 11.0, 26.39], [4.88, 4.17, 26.19], [4.85, 9.76, 26.36], [0.1, 1.06, 26.33], [3.22, 6.86, 39.22], [4.04, 8.29, 36.97], [4.87, 6.86, 35.76], [3.22, 6.86, 34.56], [4.05, 8.29, 32.31], [3.22, 6.88, 30.04], [4.87, 6.87, 28.86], [4.1, 8.26, 27.59], [3.22, 9.71, 39.22], [4.04, 11.14, 36.97], [4.87, 9.72, 35.76], [3.22, 9.72, 34.56], [4.05, 11.14, 32.31], [3.22, 9.7, 30.05], [4.85, 9.7, 28.88], [4.03, 11.16, 27.64], [0.76, 8.28, 39.22], [1.58, 9.71, 36.97], [2.4, 8.29, 35.76], [0.76, 8.29, 34.56], [1.58, 9.72, 32.31], [0.78, 8.28, 30.03], [2.42, 8.29, 28.8], [1.55, 9.74, 27.65], [3.22, 12.56, 39.22], [4.04, 13.99, 36.97], [4.87, 12.57, 35.76], [3.22, 12.57, 34.56], [4.05, 14.0, 32.31], [3.21, 12.59, 30.04], [4.87, 12.58, 28.91], [4.09, 13.97, 27.61], [0.76, 11.14, 39.22], [1.58, 12.57, 36.97], [2.4, 11.14, 35.76], [0.76, 11.14, 34.56], [1.58, 12.57, 32.31], [0.75, 11.14, 30.08], [2.39, 11.14, 28.91], [1.55, 12.49, 27.57], [3.22, 1.16, 39.22], [4.04, 2.59, 36.97], [4.87, 1.16, 35.76], [3.22, 1.16, 34.56], [4.05, 2.59, 32.31], [3.23, 1.18, 30.01], [4.88, 1.17, 28.84], [4.09, 2.58, 27.51], [0.76, 13.99, 39.22], [1.58, 1.16, 36.97], [2.4, 13.99, 35.76], [0.76, 13.99, 34.56], [1.58, 1.16, 32.31], [0.78, 14.0, 30.03], [2.4, 13.98, 28.79], [1.61, 1.18, 27.64], [3.22, 4.01, 39.22], [4.04, 5.44, 36.97], [4.87, 4.01, 35.76], [3.22, 4.01, 34.56], [4.05, 5.44, 32.31], [3.23, 3.99, 30.02], [4.87, 4.01, 28.82], [4.02, 5.45, 27.62], [0.76, 2.58, 39.22], [1.58, 4.01, 36.97], [2.4, 2.59, 35.76], [0.76, 2.59, 34.56], [1.58, 4.02, 32.31], [0.77, 2.6, 30.02], [2.42, 2.6, 28.78], [1.58, 4.06, 27.56], [0.76, 5.43, 39.22], [1.58, 6.86, 36.97], [2.4, 5.44, 35.76], [0.76, 5.44, 34.56], [1.58, 6.87, 32.31], [0.75, 5.43, 30.04], [2.39, 5.44, 28.9], [1.58, 6.84, 27.56]], "largest_force_eV_per_A": 0.052}, "notes_on_the_results": {"warnings": ["The joined cell has rearranged, moving an atom of O in GaAsO₄ by 2.3 Å, and another search could end elsewhere.", "The crystals have begun to react or mix, and the values include that. These atoms have lost at least half of their shortest bonds to their own crystal, and are bonded to the other: 1 Ga of GaAsO₄ (from O to Ti), 3 O of GaAsO₄ (from Ga to Ti) and 2 O of GaAsO₄ (from As to Ti).", "Alone, the slab of GaAsO₄ has rearranged, moving an atom of O by 1.8 Å. Its bare levels are that slab's, and the work is measured against it.", "The method joins the film to the table's slab again only where under 0.5 J/m² of work is left, so this joined cell is the search's own, and may not be the lowest. A lower one would have a higher work, and could have another line-up and dipole.", "The comparison with measurements had each search's own bare slabs and joined cell, so it doesn't test a work that is found this way."]}, "run_times": ["structure search with the learned potential PET-MAD and D3 (188 atoms): 579 s on 16 vCPUs (AMD EPYC).", "r²SCAN+rVV10 potentials and edges of a bulk crystal in our DFT code (18 atoms): 16 s on 16 vCPUs (AMD EPYC).", "HSE06 band edges of a bulk crystal in our DFT code (18 atoms): 16 s on 16 vCPUs (AMD EPYC).", "r²SCAN+rVV10 relaxation of a slab in our DFT code, 3 runs (80 to 188 atoms): 150 to 854 s each on 16 vCPUs (Intel Xeon).", "r²SCAN+rVV10 single point of a slab in our DFT code, 3 runs (80 to 188 atoms): 76 to 2,543 s each on 16 vCPUs (Intel Xeon).", "r²SCAN+rVV10 single point of the table's slab in our DFT code (108 atoms): 86 s on 16 vCPUs (AMD EPYC).", "HSE06 band edges of GaAsO₄, at listed points and over the zone, in our DFT code (18 atoms): 21 s on 16 vCPUs (AMD EPYC)."]}